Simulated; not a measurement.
{"formula": "Sr5Al2Sn7", "space_group": "C2/m", "property": "orbital make-up of the electronic states", "method": {"name": "r²SCAN, with Löwdin's projections of the states", "program": "our DFT code", "known_error": "In our tests on 61 crystals, our DFT code and VASP agreed within 0.05 eV on a centre and 1 point on a share nine times in ten, but another choice of orbitals often changes a share by 10 to 60% of itself, and typically moves a centre by 0.1 eV, or by 0.3 for an early metal's d and 0.7 for a metal's p."}, "notes": ["Our DFT code projects the states on free atoms' orbitals, made orthogonal by Löwdin's method, and our own script averages over energy, so counts and shares are approximate.", "A shell's centre is the mean energy of the middle 80% of its filled states, over all its element's atoms, and its marks are the means around their 10% and 90% points. Its count includes its share of the bonds, so a formally empty shell has one too.", "Energies are from the Fermi level, and states are counted down to −17 eV. A shell may have gaps between its marks, so its centre is a mean and needn't be a level. Weight in a distant band can pull a mark far out, and the centre too.", "Densities of states are of both spins, and are converged to about 5%, except beside narrow peaks and in dips. Those at the Fermi level are averaged over about 0.1 eV, so beside a steep edge they take in its tail.", "The rest of the states lies in shells that aren't named, such as most elements' outer s, or in no orbital, as between the atoms. Most metals' empty p shells aren't projected on, so their neighbours' counts and shares take in part of that weight.", "The empty d shell of Sr is projected on for the shares, and not for the counts.", "The d shell of Sr is wide enough to take in part of the neighbours' states, so its weight at the Fermi level can be too high.", "These states are calculated without spin–orbit coupling, which would split Sn 5p."], "caution": "The crystal's structure or ground state is in some doubt; see the notes after the results.", "structure": {"cell": {"a": 8.957, "b": 10.317, "c": 19.538, "beta": 103.91}, "sites": [["Sr", "4g", 0, 0.1963, 0], ["Sr", "4h", 0, 0.2589, 0.5], ["Sr", "4i", 0.2752, 0, 0.8531], ["Sr", "8j", 0.1489, 0.2228, 0.2906], ["Al", "4i", 0.2649, 0, 0.571], ["Al", "4i", 0.4225, 0, 0.2301], ["Sn", "4i", 0.1138, 0, 0.6712], ["Sn", "4i", 0.1161, 0, 0.1488], ["Sn", "4i", 0.1868, 0, 0.4318], ["Sn", "4i", 0.3366, 0, 0.0309], ["Sn", "4i", 0.4429, 0, 0.3668], ["Sn", "8j", 0.14, 0.2957, 0.8601]], "relaxed_in": "r²SCAN", "starting_structure": "a guess, made by putting other elements into a known structure and scaling its cell"}, "values": {"filled_shells": {"Al 3p": {"electrons_per_atom": 2.4, "centre_eV": -3.4, "lower_mark_eV": -8.3, "upper_mark_eV": -1.0}, "Sn 5s": {"electrons_per_atom": 1.5, "centre_eV": -7.38, "lower_mark_eV": -9.8, "upper_mark_eV": -3.3}, "Sn 5p": {"electrons_per_atom": 3.2, "centre_eV": -2.44, "lower_mark_eV": -5.8, "upper_mark_eV": -0.8}}, "states_at_the_fermi_level_per_eV_per_atom": 0.32, "mean_states_per_eV_per_atom_in_ranges_from_the_fermi_level": {"−1.5 to 0 eV": 0.39, "−0.3 to 0 eV": 0.25, "0 to 0.3 eV": 0.38, "0 to 1.5 eV": 0.48}, "shares_at_the_fermi_level_percent": {"Sr 4d": 38, "Sn 5p": 38, "Al 3p": 10, "Sn 5s": 5, "the rest": 8}, "states_at_the_fermi_level_per_eV_per_atom_of_its_element": {"Sr 4d": 0.34, "Al 3p": 0.23, "Sn 5s": 0.034, "Sn 5p": 0.24}}, "ground_state": {"method": "r²SCAN", "program": "our DFT code", "energy_above_hull_meV_per_atom": 37, "magnetic_order": "none"}, "notes_on_the_results": {"notes": ["Within 1.5 eV of the Fermi level the density of states, per eV and atom and averaged over about 0.1 eV, is highest (0.71) at the lower end of that range. Within 1.5 eV of the Fermi level it is lowest (0.21) at −0.75 eV.", "The remaining notes are on the crystal's structure and ground state.", "The crystal's relaxation moved far from the starting structure."]}, "run_times": {"this_property": ["Our DFT code, r²SCAN single point with density of states, 2 runs (28 atoms, 108 k-points, 400-point k-mesh for the density of states): 4.7 to 5.7 min each on 16 vCPUs (Intel Xeon).", "Of these, the runs added for the analysis of the shells (methods run: r²SCAN) used 92 vCPU-minutes.", "Of these, the runs added for the analysis of the Fermi level (methods run: r²SCAN) used 75 vCPU-minutes.", "A calculation may also rest on runs that weren't added for it."]}}